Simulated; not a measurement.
{"formula": "V3MnAl2", "space_group": "P4mm", "property": "magnetic ground state among collinear orders", "method": {"name": "r²SCAN", "program": "dft", "known_error": "On metals of V to Ni other than oxides and halides in our tests, it told rightly whether a magnet has a net moment or is an antiferromagnet in 82 of 96, made strong magnets' net moments 14% too large on average, and gave moments to 13 of 22 that have no magnetic order. Its competing phases and elements may have used any of our builds. Put on one zero, their energies agreed within 0.13 meV per atom in nine of ten, but about one magnetic run in fifty ended in another state."}, "notes": ["The moments are spins alone, and a site's is that within a sphere whose radius is about 0.4 of its atom's shortest bond.", "A label such as V1 counts that element's sites, in the structure's order.", "The polarisation is averaged over about 0.1 eV.", "Moments that are too large can reverse the polarisation's sign, as they do in iron.", "In our tests r²SCAN made most magnetic metals' net moments too large, a few by over half. A weak moment can be several times too large, and even a large one may not be real.", "r²SCAN's large moments on V made several metals' volumes over 5% too large in our tests."], "caution": "Some of these results are doubtful; see the notes after them.", "structure": {"cell": {"a": 3.161, "c": 8.567}, "sites": [["V", "1a", 0, 0, 0], ["V", "1a", 0, 0, 0.3619], ["V", "1b", 0.5, 0.5, 0.5028], ["Mn", "1b", 0.5, 0.5, 0.8541], ["Al", "1a", 0, 0, 0.6775], ["Al", "1b", 0.5, 0.5, 0.1833]], "relaxed_in": "r²SCAN", "starting_structure": "a guess, made by putting other elements into another crystal's structure, and relaxing or resizing it with learned potentials"}, "values": {"magnetic_order": "ferrimagnetic", "kind_of_order_is_decided_in_this_method": true, "net_moment_μB_per_formula_unit": 0.46, "magnetisation_T": 0.062, "site_moments_μB": {"V1": -2.01, "V2": 0.97, "V3": -1.12, "Mn": 3.14, "Al1": -0.07}, "spin_polarisation_at_fermi_level_percent": 32, "list_of_orders": [{"order": "the ground state's order (spins opposed in all of the Mn–V1 pairs at 2.56 Å, all of the Mn–V3 pairs at 3.01 Å and all at 5.56 Å)", "energy_meV_per_magnetic_atom": 0}, {"order": "spins opposed in all of the Mn–V1 pairs at 2.56 Å, none of the Mn–V3 pairs at 3.01 Å and all at 5.56 Å", "energy_meV_per_magnetic_atom": 16.8}, {"order": "spins opposed in all of the Mn–V3 pairs at 3.01 Å and none at 5.56 Å (0.6 μB on only half of the V)", "energy_meV_per_magnetic_atom": 178}]}, "ground_state": {"method": "r²SCAN", "program": "dft", "energy_above_hull_meV_per_atom": 36}, "notes_on_the_results": {"notes": ["By their coarse meshes of k-points, the list's energies can be several meV off.", "Spins are opposed in all of the V2–V3 pairs at 2.54 Å and in all of the Mn–V1 pairs at 2.56 Å.", "This is the lowest state found from 31 collinear starts. The list's distances and energies, per V or Mn atom, are from rougher runs with fewer k-points, on the structure relaxed from parallel spins. Some spins of a parallel start turned over by themselves, so there is no relaxed parallel state to compare with. The list leaves out further states, from +178 up."]}}